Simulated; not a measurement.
{"material": "Pm-3m MgAg(110) on Pm-3m SrTiO₃(110)", "family": "metals on semiconductors and insulators", "design": {"substrate": "SrTiO3", "film": "MgAg", "fit": 1}, "method": "One abrupt interface between two stoichiometric slabs in vacuum, at 0 K, with the film strained to the substrate. Indices are on the axes of each space group's standard setting. Each crystal was relaxed beforehand in r²SCAN+rVV10 in VASP. The learned potential PET-MAD ranked its faces and endings, and with D3 chose the arrangement, and but for magnetic metals and some other magnets set the film's thinning and inner displacements and each slab's far face, which DFT holds as they are. r²SCAN+rVV10 in our DFT code (PAW, 480 eV, dipole correction) relaxed up to 6 Å on each side of the interface, and the same atoms of each slab alone, for up to three pairs of endings. The values are those of the pair with the highest work of separation less the cost of its two cuts, which is the potential's less what the bare slabs gain in DFT. Band edges are those of the unstrained bulk crystals in HSE06, plus any spin–orbit shift from r²SCAN in VASP, lined up by the atoms' potentials in each slab's middle, and followed to the interface along any field there.", "check_against_measurements": {"summary": "The barriers were compared with published measurements on 249 pairs, whatever face was measured and with a pair's two barriers related by its measured gap, and were 0.45 eV off for electrons and 0.53 for holes (root mean square), with the largest misses on wide gaps. Their differences between two substrates under one metal beat predicting none, though for electrons only narrowly without the gaps of over 5 eV, but those between two metals on one substrate didn't: they were 0.44 eV off against 0.38, though 70% of those measured at 0.2 eV or more had the right sign. The works were compared with those of 62 pairs, mostly from liquid drops on ceramics or glass and then raised by 28% (the median by which the solid metals' calculated surface energies exceed their liquids' measured surface tensions), and were 0.76 J/m² too high on average, most of all on nitrides, SiC and diamond, and their differences were worse than predicting none (1.04 against 0.54 J/m²). The dipole is unchecked. Where two metals' barriers were calculated to differ by 0.65 eV or more, the measured difference was typically a third of that, so a ranking of metals is the calculation's, and may not hold in real contacts. The 25 electron barriers that were calculated at 0.6 eV or less, with 1.5 eV or more for holes, were 0.5 eV too low on average. About a fifth of the library was added after this comparison: most of its magnets, ordered alloys and semimetals, every crystal of over 24 atoms, and those with Pr, Nd or a noble gas. Eleven electron barriers with those metals, seven of them Cr's, were then 0.77 eV off, or 0.43 without Cr on BN, which was 2.2 eV too low. Three more were stopped unfinished.", "properties": {"electron barrier": {"bar": "missed, with an error in a change of substrate of 0.63 eV, against a bar of 0.40 and 1.31 for predicting no change", "least_change_taken_as_resolved": "0.65 eV"}, "hole barrier": {"bar": "missed, with an error in a change of substrate of 0.80 eV, against a bar of 0.40 and 1.71 for predicting no change", "least_change_taken_as_resolved": "0.8 eV"}}, "failed": {"a barrier's change between two metals on one substrate": "an error of 0.44 eV, against a bar of 0.40 and 0.38 for predicting no change", "work of separation": "an error in a change of 1.04 J/m², against a bar of 0.45 and 0.54 for predicting no change"}}, "known_limit": "Against measurements of liquid metals on crystals with a gap, this method's works of separation did worse than predicting no change. They are those of ideal, clean faces, and can be many times the measured ones, above all on diamond, SiC and nitrides.", "warnings": ["Nothing tests how far the two crystals would react in time, or whether this interface could be grown. Other faces, endings or oxygen contents can give very different values."], "caution": "Some of these results are doubtful; see the notes after them.", "substrate": {"formula": "SrTiO3", "space_group": "Pm-3m", "lattice_lengths_A": [3.902, 3.902, 3.902], "face": "(110)", "cells_in_the_ending": 1, "outer_planes_before_relaxing": "O, SrTiO at 1.4 Å, O₂ at 2.8 Å (the cut goes through a plane of O₂, and leaves it partly filled, with O)", "on_the_relaxed_bare_face": "each element's outermost atom lies at a depth of 0.0 Å for O, 1.0 Å for Ti and 1.0 Å for Sr", "hse06_gap_eV": 3.34, "r2scan_rvv10_gap_without_spin_orbit_coupling_eV": 2.27, "spin_orbit_coupling_included": true, "bare_ionisation_energy_eV": 7.16, "bare_electron_affinity_eV": 3.83}, "film": {"formula": "MgAg", "space_group": "Pm-3m", "lattice_lengths_A": [3.286, 3.286, 3.286], "face": "(110)", "cells_in_the_ending": 1, "outer_planes_before_relaxing": "MgAg, MgAg at 2.3 Å", "on_the_relaxed_bare_face": "each element's outermost atom lies at a depth of 0.0 Å for Mg and 0.3 Å for Ag", "note": "The lattice lengths are the unstrained crystal's, and the bare levels the strained film's.", "bare_work_function_eV": 4.17}, "fit": "3 cells of MgAg(110) on 2 of SrTiO₃(110), with [1-11] along [1-10], in 43.1 Å² and 100 atoms; the film is strained by −3.0% and −3.0% in the plane and +2.0% along its normal", "values": {"electron_barrier_eV": 0.07, "hole_barrier_eV": 3.26, "work_of_separation_J_per_m2": 1.41, "shortest_distance_across_A": 1.97, "interface_dipole_eV": 0.27}, "standard_errors": {"electron_barrier_eV": 0.2, "hole_barrier_eV": 0.2, "interface_dipole_eV": 0.2}, "definitions": {"electron_barrier_eV": "The substrate's conduction edge less the Fermi level.", "hole_barrier_eV": "The Fermi level less the substrate's valence edge.", "work_of_separation_J_per_m2": "The energy to part the interface into two relaxed slabs, with the film still strained.", "shortest_distance_across_A": "The shortest distance between an atom of the substrate and one of the film.", "interface_dipole_eV": "How far joining raises the film's levels against the substrate's, from where a common vacuum level puts them.", "standard_errors": "Rough allowances for tied endings, a field in a slab, charge in r²SCAN's bands or a semimetal's gap on the k-mesh. They aren't statistical, and leave out the method's own error."}, "search": ["the learned potential PET-MAD, with D3's dispersion, relaxed 32 placings, and has a work of separation of 1.67 J/m² for this one", "SrTiO₃ ends, before relaxing and in one cell of its face, in O, SrTiO at 1.4 Å, O₂ at 2.8 Å (the cut goes through a plane of O₂, and leaves it partly filled, with O)", "MgAg ends, before relaxing and in one cell of its face, in MgAg, MgAg at 2.3 Å"], "other_endings": [], "bonding": "shortest distance across 1.97 Å (Mg–O, the film's atom first); contacts within 1.17 times their covalent radii and 0.7 Å of both atoms' shortest: Mg–O 11.6 per nm² at 1.97–2.09 Å, Ag–Ti 2.3 per nm² at 3.35 Å, Ag–Sr 4.6 per nm² at 3.38–3.56 Å", "structure": {"cell_A": [[0.0, 5.518, 0.0], [-7.804, 0.0, 0.0], [0.0, 0.0, 44.8]], "symbols": "O Sr Ti O O O Sr Ti O O O Sr Ti O O O Sr Ti O O O Sr Ti O O O Sr Ti O O O Sr Ti O O O Sr Ti O O O Sr Ti O O O Sr Ti O O O Sr Ti O O O Sr Ti O O O Sr Ti O O O Sr Ti O O Mg Ag Mg Ag Mg Ag Mg Ag Mg Ag Mg Ag Mg Ag Mg Ag Mg Ag Mg Ag Mg Ag Mg Ag Mg Ag Mg Ag Mg Ag", "substrate_atoms": 70, "positions_from_the_learned_potential_A": [[-1.95, 4.44, 7.27], [-3.9, 0.07, 8.35], [-1.95, 3.03, 8.3], [-3.9, 2.6, 8.18], [-1.95, 1.2, 9.59], [-1.95, 3.96, 9.85], [-3.9, 2.79, 11.12], [-1.95, 0.07, 11.08], [-3.9, 5.5, 11.08], [-1.95, 4.14, 12.47], [-1.95, 1.38, 12.47], [-3.9, 0.0, 13.85], [-1.95, 2.76, 13.85], [-3.9, 2.76, 13.85], [-1.95, 1.38, 15.23], [-1.95, 4.14, 15.23], [-3.9, 2.76, 16.61], [-1.95, 0.0, 16.61], [-3.9, 0.0, 16.61], [-1.95, 4.14, 17.99], [-1.95, 1.38, 17.99], [-3.9, 0.0, 19.37], [-1.95, 2.76, 19.37], [-3.9, 2.76, 19.37], [-1.97, 1.43, 20.87], [-1.93, 4.17, 20.76], [-3.91, 2.77, 22.04], [-1.96, 5.52, 22.11], [-3.9, 5.45, 22.19], [-1.87, 3.98, 23.47], [-2.02, 1.11, 23.79], [-3.93, 5.41, 24.91], [-1.97, 2.74, 24.76], [-3.9, 2.76, 24.87], [-1.78, 3.73, 26.36], [-5.85, 4.44, 7.27], [-7.8, 0.07, 8.35], [-5.85, 3.03, 8.3], [-7.8, 2.6, 8.18], [-5.85, 1.2, 9.59], [-5.85, 3.96, 9.85], [-7.8, 2.79, 11.12], [-5.85, 0.07, 11.08], [-7.8, 5.5, 11.08], [-5.85, 4.14, 12.47], [-5.85, 1.38, 12.47], [0.0, 0.0, 13.85], [-5.85, 2.76, 13.85], [0.0, 2.76, 13.85], [-5.85, 1.38, 15.23], [-5.85, 4.14, 15.23], [0.0, 2.76, 16.61], [-5.85, 0.0, 16.61], [0.0, 0.0, 16.61], [-5.85, 4.14, 17.99], [-5.85, 1.38, 17.99], [0.0, 0.0, 19.37], [-5.85, 2.76, 19.37], [0.0, 2.76, 19.37], [-5.83, 1.44, 20.87], [-5.87, 4.18, 20.74], [-7.79, 2.77, 22.03], [-5.85, 5.52, 22.12], [-7.8, 0.05, 22.19], [-5.91, 3.95, 23.42], [-5.79, 1.13, 23.78], [-7.79, 5.49, 24.84], [-5.81, 2.76, 24.79], [-7.8, 2.48, 24.93], [-6.11, 4.06, 26.19], [-5.4, 4.6, 37.53], [-5.4, 1.84, 37.22], [-4.11, 0.92, 34.96], [-6.71, 5.52, 35.08], [-5.41, 4.59, 32.67], [-5.41, 1.83, 32.67], [-4.13, 0.95, 30.37], [-6.64, 5.43, 30.47], [-5.52, 4.66, 27.96], [-5.33, 1.78, 27.92], [-0.2, 0.92, 37.53], [-0.2, 3.68, 37.22], [-6.71, 2.76, 34.96], [-1.51, 1.84, 35.08], [-0.21, 0.92, 32.67], [-0.21, 3.67, 32.67], [-6.76, 2.71, 30.19], [-1.59, 1.91, 30.36], [-7.76, 3.06, 26.91], [-0.17, 0.76, 28.24], [-2.8, 2.76, 37.53], [-2.8, 0.0, 37.22], [-1.5, 4.6, 34.96], [-4.11, 3.68, 35.08], [-2.81, 2.75, 32.67], [-2.81, 5.51, 32.67], [-1.46, 4.64, 30.26], [-4.1, 3.7, 30.15], [-2.75, 2.92, 27.88], [-2.89, 0.24, 28.06]], "relaxed_positions_A": [[-1.95, 4.44, 7.27], [-3.9, 0.07, 8.35], [-1.95, 3.03, 8.3], [-3.9, 2.6, 8.18], [-1.95, 1.2, 9.59], [-1.95, 3.96, 9.85], [-3.9, 2.79, 11.12], [-1.95, 0.07, 11.08], [-3.9, 5.5, 11.08], [-1.95, 4.14, 12.47], [-1.95, 1.38, 12.47], [-3.9, 0.0, 13.85], [-1.95, 2.76, 13.85], [-3.9, 2.76, 13.85], [-1.95, 1.38, 15.23], [-1.95, 4.14, 15.23], [-3.9, 2.76, 16.61], [-1.95, 0.0, 16.61], [-3.9, 0.0, 16.61], [-1.95, 4.14, 17.99], [-1.95, 1.38, 17.99], [-3.9, 0.0, 19.37], [-1.95, 2.76, 19.37], [-3.9, 2.76, 19.37], [-1.98, 1.43, 20.86], [-1.93, 4.18, 20.75], [-3.91, 2.76, 22.05], [-1.95, 5.52, 22.11], [-3.9, 5.44, 22.18], [-1.87, 3.97, 23.46], [-2.03, 1.12, 23.77], [-3.92, 5.42, 24.89], [-1.96, 2.74, 24.78], [-3.9, 2.77, 24.88], [-1.76, 3.76, 26.36], [-5.85, 4.44, 7.27], [-7.8, 0.07, 8.35], [-5.85, 3.03, 8.3], [-7.8, 2.6, 8.18], [-5.85, 1.2, 9.59], [-5.85, 3.96, 9.85], [-7.8, 2.79, 11.12], [-5.85, 0.07, 11.08], [-7.8, 5.5, 11.08], [-5.85, 4.14, 12.47], [-5.85, 1.38, 12.47], [0.0, 0.0, 13.85], [-5.85, 2.76, 13.85], [0.0, 2.76, 13.85], [-5.85, 1.38, 15.23], [-5.85, 4.14, 15.23], [0.0, 2.76, 16.61], [-5.85, 0.0, 16.61], [0.0, 0.0, 16.61], [-5.85, 4.14, 17.99], [-5.85, 1.38, 17.99], [0.0, 0.0, 19.37], [-5.85, 2.76, 19.37], [0.0, 2.76, 19.37], [-5.83, 1.44, 20.86], [-5.88, 4.19, 20.73], [-7.79, 2.76, 22.04], [-5.85, 5.51, 22.11], [-7.8, 0.06, 22.19], [-5.92, 3.94, 23.42], [-5.78, 1.13, 23.77], [-7.8, 5.48, 24.81], [-5.81, 2.76, 24.8], [-7.8, 2.47, 24.92], [-6.13, 4.07, 26.19], [-5.42, 4.6, 37.6], [-5.42, 1.84, 37.29], [-4.12, 0.92, 35.03], [-6.72, 5.52, 35.15], [-5.42, 4.59, 32.74], [-5.42, 1.83, 32.74], [-4.15, 0.94, 30.42], [-6.66, 5.42, 30.51], [-5.54, 4.7, 27.97], [-5.33, 1.81, 27.98], [-0.22, 0.92, 37.6], [-0.21, 3.68, 37.29], [-6.72, 2.76, 35.03], [-1.52, 1.84, 35.15], [-0.22, 0.91, 32.74], [-0.22, 3.67, 32.74], [-6.78, 2.71, 30.24], [-1.61, 1.9, 30.41], [-7.76, 3.06, 26.93], [-0.18, 0.78, 28.27], [-2.82, 2.76, 37.6], [-2.82, 0.0, 37.29], [-1.52, 4.59, 35.03], [-4.12, 3.68, 35.15], [-2.82, 2.75, 32.74], [-2.82, 5.51, 32.74], [-1.49, 4.62, 30.32], [-4.12, 3.69, 30.19], [-2.73, 2.92, 27.89], [-2.9, 0.24, 28.09]], "largest_force_eV_per_A": 0.017}, "notes_on_the_results": {"warnings": ["SrTiO₃'s bare levels, and so the dipole, are those of its partly filled plane, and may be far from a real surface's. So may the line-up, where the crystals hardly bond.", "The Fermi level has reached r²SCAN's own conduction band, whose carriers hold it back, so the barriers are less sure. The edges are read just behind the relaxed atoms.", "The joined cell has rearranged, moving an atom of Ag in MgAg by 2.6 Å, and another search could end elsewhere.", "The crystals have begun to react or mix, and the values include that. These atoms have lost at least half of their shortest bonds to their own crystal, and are bonded to the other: 1 Mg of MgAg (from Ag to O)."]}, "run_times": ["structure search with the learned potential PET-MAD and D3 (100 atoms): 256 s on 16 vCPUs (AMD EPYC).", "r²SCAN+rVV10 potentials and edges of a bulk crystal in our DFT code (5 atoms): 4 s on 16 vCPUs (AMD EPYC).", "HSE06 band edges of a bulk crystal in our DFT code (5 atoms): 5 s on 16 vCPUs (Intel Xeon).", "r²SCAN+rVV10 relaxation of a slab in our DFT code, 3 runs (30 to 100 atoms): 23 to 173 s each on 16 vCPUs (AMD EPYC).", "r²SCAN+rVV10 single point of a slab in our DFT code, 3 runs (30 to 100 atoms): 26 to 219 s each on 16 vCPUs (AMD EPYC)."]}